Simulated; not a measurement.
{"formula": "Sr2CmSbO6", "space_group": "P2_1/c", "property": "orbital make-up of the electronic states", "method": {"name": "r²SCAN, with Löwdin's projections of the states", "program": "our DFT code", "known_error": "In our tests on 61 crystals, our DFT code and VASP agreed within 0.05 eV on a centre and 1 point on a share nine times in ten, but another choice of orbitals often changes a share by 10 to 60% of itself, and typically moves a centre by 0.1 eV, or by 0.3 for an early metal's d and 0.7 for a metal's p."}, "notes": ["Our DFT code projects the states on free atoms' orbitals, made orthogonal by Löwdin's method, and our own script averages over energy, so counts and shares are approximate.", "A shell's centre is the mean energy of the middle 80% of its filled states, over all its element's atoms, and its marks are the means around their 10% and 90% points. Its count includes its share of the bonds, so a formally empty shell has one too.", "What a shell has below the lowest energy that is counted, as in the 2s bands of N, O and F, is left out, so its count can be short.", "Energies are from the valence-band top, and states are counted down to −12 eV, or −17 for Sb 5s. A shell may have gaps between its marks, so its centre is a mean and needn't be a level. Weight in a distant band can pull a mark far out, and the centre too.", "In reality the 5f states of Cm are much changed by spin–orbit coupling and by correlation, which are left out, so their figures are only a rough guide.", "The shares of the highest filled and the lowest empty state are means over any states that are degenerate with them. Those within 0.3 eV can differ, since a flatter band nearby can outweigh that state.", "The empty d shell of Sr is projected on for the shares, and not for the counts.", "The d shells of Sr and Cm are wide enough to take in part of the neighbours' states, so their weight in the filled states can be too high.", "These states are calculated without spin–orbit coupling, which would split Sb 5p.", "The remaining notes are on the crystal's structure and ground state.", "Nearly all the compounds of Cm from which the hull is built are copies of like elements' compounds, so a missing competing phase is likelier than usual.", "The gap in r²SCAN is typically 20 to 30% too narrow, by our tests.", "With spin–orbit coupling a gap in r²SCAN is usually too narrow, so it needn't be nearer the real one than the gap without.", "r²SCAN can choose the wrong magnetic order, or give one to a crystal that really has none."], "caution": "Some of these results are doubtful; see the notes after them.", "structure": {"cell": {"a": 5.87, "b": 5.973, "c": 10.184, "beta": 124.86}, "sites": [["Sr", "4e", 0.2606, 0.0406, 0.7502], ["Cm", "2a", 0, 0, 0], ["Sb", "2d", 0.5, 0, 0.5], ["O", "4e", 0.1825, 0.0292, 0.2701], ["O", "4e", 0.272, 0.6912, 0.0441], ["O", "4e", 0.3627, 0.2274, 0.0494]], "relaxed_in": "r²SCAN", "starting_structure": "a guess, made by putting other elements into another crystal's structure, with its cell estimated from like compounds, by learned potentials and a fit to DFT's volumes"}, "values": {"filled_shells": {"Cm 6d": {"electrons_per_atom": 1.3, "centre_eV": -3.41, "lower_mark_eV": -5.5, "upper_mark_eV": -2.2}, "Cm 5f": {"electrons_per_atom": 7.1, "centre_eV": -0.92, "lower_mark_eV": -2.6, "upper_mark_eV": -0.2}, "Sb 5s": {"electrons_per_atom": 0.7, "centre_eV": -8.27, "lower_mark_eV": -9.6, "upper_mark_eV": -7.9}, "Sb 5p": {"electrons_per_atom": 1.1, "centre_eV": -5.11, "lower_mark_eV": -5.5, "upper_mark_eV": -4.3}, "O 2p": {"electrons_per_atom": 5.1, "centre_eV": -2.82, "lower_mark_eV": -5.2, "upper_mark_eV": -1.5}}, "shares_within_0.3_eV_of_the_valence_band_top_percent": {"Cm 5f": 67, "O 2p": 30, "Sr 4d": 1, "the rest": 2}, "shares_within_0.3_eV_of_the_conduction_band_bottom_percent": {"Sb 5s": 17, "O 2p": 17, "Cm 5f": 3, "Sr 4d": 1, "Cm 6d": 1, "the rest": 61}, "shares_of_the_highest_filled_state_percent": {"Cm 5f": 60, "O 2p": 37, "Sr 4d": 1, "the rest": 2}, "shares_of_the_lowest_empty_state_percent": {"Sb 5s": 16, "O 2p": 14, "the rest": 69}}, "ground_state": {"method": "r²SCAN", "program": "our DFT code", "energy_above_hull_meV_per_atom": 0, "magnetic_order": "antiferromagnetic"}, "notes_on_the_results": {"notes": ["The rest of the states lies in shells that aren't named, such as most elements' outer s, or in no orbital, as between the atoms. At the conduction-band bottom it is so large that the named shells are a poor description. Most metals' empty p shells aren't projected on, so their neighbours' counts and shares take in part of that weight."]}, "run_times": {"this_property": ["Our DFT code, r²SCAN single point with density of states, 2 runs (20 atoms, 75 k-points, 700-point k-mesh for the density of states, spin-polarised): 2.7 to 3.0 min each on 16 vCPUs (Intel Xeon).", "Of these, the runs added for the analysis of the shells (methods run: r²SCAN) used 49 vCPU-minutes.", "Of these, the runs added for the analysis of the band edges (methods run: r²SCAN) used 43 vCPU-minutes.", "A calculation may also rest on runs that weren't added for it."]}}